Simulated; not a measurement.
{"material": "P6₃/mmc Cr₂AlC(0001) on P4/nmm BiOF(001)", "family": "metals on semiconductors and insulators", "design": {"substrate": "BiOF", "film": "Cr2AlC", "fit": 1}, "method": "One abrupt interface between two stoichiometric slabs in vacuum, at 0 K, with the film strained to the substrate. Indices are on the axes of each space group's standard setting. Each crystal was relaxed beforehand in r²SCAN+rVV10 in VASP. The learned potential PET-MAD ranked its faces and endings, and with D3 chose the arrangement, and but for magnetic metals and some other magnets set the film's thinning and inner displacements and each slab's far face, which DFT holds as they are. r²SCAN+rVV10 in our DFT code (PAW, 480 eV, dipole correction) relaxed up to 6 Å on each side of the interface, and the same atoms of each slab alone, for up to three pairs of endings. The values are those of the pair with the highest work of separation less the cost of its two cuts, which is the potential's less what the bare slabs gain in DFT. Band edges are those of the unstrained bulk crystals in HSE06, plus any spin–orbit shift from r²SCAN in VASP, lined up by the atoms' potentials in each slab's middle, and followed to the interface along any field there.", "check_against_measurements": {"summary": "The barriers were compared with published measurements on 249 pairs, whatever face was measured and with a pair's two barriers related by its measured gap, and were 0.45 eV off for electrons and 0.53 for holes (root mean square), with the largest misses on wide gaps. Their differences between two substrates under one metal beat predicting none, though for electrons only narrowly without the gaps of over 5 eV, but those between two metals on one substrate didn't: they were 0.44 eV off against 0.38, though 70% of those measured at 0.2 eV or more had the right sign. The works were compared with those of 62 pairs, mostly from liquid drops on ceramics or glass and then raised by 28% (the median by which the solid metals' calculated surface energies exceed their liquids' measured surface tensions), and were 0.76 J/m² too high on average, most of all on nitrides, SiC and diamond, and their differences were worse than predicting none (1.04 against 0.54 J/m²). The dipole is unchecked. Where two metals' barriers were calculated to differ by 0.65 eV or more, the measured difference was typically a third of that, so a ranking of metals is the calculation's, and may not hold in real contacts. The 25 electron barriers that were calculated at 0.6 eV or less, with 1.5 eV or more for holes, were 0.5 eV too low on average. About a fifth of the library was added after this comparison: most of its magnets, ordered alloys and semimetals, every crystal of over 24 atoms, and those with Pr, Nd or a noble gas. Eleven electron barriers with those metals, seven of them Cr's, were then 0.77 eV off, or 0.43 without Cr on BN, which was 2.2 eV too low. Three more were stopped unfinished.", "properties": {"electron barrier": {"bar": "missed, with an error in a change of substrate of 0.63 eV, against a bar of 0.40 and 1.31 for predicting no change", "least_change_taken_as_resolved": "0.65 eV"}, "hole barrier": {"bar": "missed, with an error in a change of substrate of 0.80 eV, against a bar of 0.40 and 1.71 for predicting no change", "least_change_taken_as_resolved": "0.8 eV"}}, "failed": {"a barrier's change between two metals on one substrate": "an error of 0.44 eV, against a bar of 0.40 and 0.38 for predicting no change", "work of separation": "an error in a change of 1.04 J/m², against a bar of 0.45 and 0.54 for predicting no change"}}, "warnings": ["Cr₂AlC is taken to have no magnetic order, and so has no spin here, whether or not r²SCAN would give it a moment.", "Nothing tests how far the two crystals would react in time, or whether this interface could be grown. Other faces, endings or oxygen contents can give very different values."], "caution": "Some of these results are doubtful; see the notes after them.", "substrate": {"formula": "BiOF", "space_group": "P4/nmm", "lattice_lengths_A": [3.729, 3.729, 6.179], "face": "(001)", "cells_in_the_ending": 1, "outer_planes_before_relaxing": "F, Bi at 0.8 Å, O₂ at 2.1 Å", "on_the_relaxed_bare_face": "each element's outermost atom lies at a depth of 0.0 Å for F, 0.8 Å for Bi and 2.1 Å for O", "r2scan_rvv10_gap_without_spin_orbit_coupling_eV": 3.78, "spin_orbit_coupling_included": true, "bare_ionisation_energy_eV": 7.45}, "film": {"formula": "Cr2AlC", "space_group": "P6_3/mmc", "lattice_lengths_A": [2.824, 2.824, 12.603], "face": "(0001)", "cells_in_the_ending": 1, "outer_planes_before_relaxing": "Al, Cr at 2.1 Å", "on_the_relaxed_bare_face": "each element's outermost atom lies at a depth of 0.0 Å for Al, 2.1 Å for Cr and 3.1 Å for C", "note": "The lattice lengths are the unstrained crystal's, and the bare levels the strained film's.", "bare_work_function_eV": 4.55}, "fit": "12 cells of Cr₂AlC(0001) on 6 of BiOF(001), with [11-20] along [120], in 83.4 Å² and 204 atoms; the film is strained by +3.8% and −3.0% in the plane and −0.4% along its normal", "values": {"hole_barrier_eV": 3.85, "work_of_separation_J_per_m2": 1.57, "shortest_distance_across_A": 1.74, "interface_dipole_eV": 0.96}, "standard_errors": {}, "definitions": {"hole_barrier_eV": "The Fermi level less the substrate's valence edge.", "work_of_separation_J_per_m2": "The energy to part the interface into two relaxed slabs, with the film still strained.", "shortest_distance_across_A": "The shortest distance between an atom of the substrate and one of the film.", "interface_dipole_eV": "How far joining raises the film's levels against the substrate's, from where a common vacuum level puts them."}, "search": ["the learned potential PET-MAD, with D3's dispersion, relaxed 32 placings of 2 pairs of endings, and has a work of separation of 1.69 J/m² for this one", "BiOF ends, before relaxing and in one cell of its face, in F, Bi at 0.8 Å, O₂ at 2.1 Å", "Cr₂AlC ends, before relaxing and in one cell of its face, in Al, Cr at 2.1 Å"], "bonding": "shortest distance across 1.74 Å (Al–F, the film's atom first); contacts within 1.17 times their covalent radii and 0.7 Å of both atoms' shortest: Al–F 7.2 per nm² at 1.74–1.77 Å, Al–Bi 3.6 per nm² at 2.75–2.90 Å", "structure": {"cell_A": [[3.729, 7.458, 0.0], [-7.458, 7.458, 0.0], [0.0, 0.0, 43.2]], "symbols": "F Bi O O Bi F F Bi O O Bi F F Bi O O Bi F F Bi O O Bi F F Bi O O Bi F F Bi O O Bi F F Bi O O Bi F F Bi O O Bi F F Bi O O Bi F F Bi O O Bi F F Bi O O Bi F F Bi O O Bi F F Bi O O Bi F F Bi O O Bi F F Bi O O Bi F F Bi O O Bi F F Bi O O Bi F F Bi O O Bi F Cr C Cr Al Cr C Cr Al Cr C Cr Al Cr C Cr Al Cr C Cr Al Cr C Cr Al Cr C Cr Al Cr C Cr Al Cr C Cr Al Cr C Cr Al Cr C Cr Al Cr C Cr Al Cr C Cr Al Cr C Cr Al Cr C Cr Al Cr C Cr Al Cr C Cr Al Cr C Cr Al Cr C Cr Al Cr C Cr Al Cr C Cr Al Cr C Cr Al Cr C Cr Al Cr C Cr Al", "substrate_atoms": 108, "positions_from_the_learned_potential_A": [[-1.73, 3.9, 6.72], [-3.83, 5.47, 7.54], [-0.02, 11.16, 8.85], [-1.88, 5.58, 8.85], [-1.91, 3.67, 10.14], [-3.68, 5.67, 11.01], [-1.86, 3.73, 12.89], [-3.73, 5.59, 13.74], [-3.73, 3.73, 15.04], [-1.86, 5.59, 15.04], [-1.86, 3.73, 16.34], [-3.73, 5.59, 17.18], [-2.12, 3.97, 19.13], [-3.73, 5.55, 19.9], [-0.03, 11.19, 21.33], [-1.94, 5.54, 21.43], [-1.92, 3.59, 22.55], [-3.62, 5.19, 24.16], [-1.73, 7.63, 6.72], [-3.83, 9.2, 7.54], [-3.74, 7.44, 8.85], [-1.88, 9.3, 8.85], [-1.91, 7.4, 10.14], [-3.68, 9.4, 11.01], [-1.86, 7.46, 12.89], [-3.73, 9.32, 13.74], [-3.73, 7.46, 15.04], [-1.86, 9.32, 15.04], [-1.86, 7.46, 16.34], [-3.73, 9.32, 17.18], [-2.07, 7.28, 19.15], [-3.84, 9.3, 19.91], [-3.74, 7.52, 21.49], [-1.83, 9.32, 21.38], [-1.8, 7.45, 22.52], [-3.8, 10.22, 24.21], [-1.73, 11.36, 6.72], [-3.83, 12.93, 7.54], [-3.74, 11.16, 8.85], [-1.88, 13.03, 8.85], [-1.91, 11.13, 10.14], [-3.68, 13.12, 11.01], [-1.86, 11.19, 12.89], [-3.73, 13.05, 13.74], [-3.73, 11.19, 15.04], [-1.86, 13.05, 15.04], [-1.86, 11.19, 16.34], [-3.73, 13.05, 17.18], [-1.66, 11.39, 19.15], [-3.71, 13.13, 19.9], [-3.67, 11.25, 21.21], [-5.6, 5.67, 21.36], [-1.89, 11.23, 22.48], [-2.7, 12.87, 24.28], [-5.46, 7.63, 6.72], [-0.1, 1.75, 7.54], [3.71, 7.44, 8.85], [-5.61, 9.3, 8.85], [-5.64, 7.4, 10.14], [0.05, 1.94, 11.01], [-5.59, 7.46, 12.89], [0.0, 1.86, 13.74], [0.0, 0.0, 15.04], [-5.59, 9.32, 15.04], [-5.59, 7.46, 16.34], [0.0, 1.86, 17.18], [-5.34, 7.64, 19.15], [-0.12, 1.81, 19.95], [-7.37, 7.5, 21.14], [-5.58, 9.43, 21.36], [-5.7, 7.54, 22.51], [0.67, 2.63, 24.23], [-5.46, 11.36, 6.72], [-0.1, 5.47, 7.54], [-0.02, 3.71, 8.85], [1.84, 5.58, 8.85], [1.82, 3.67, 10.14], [0.05, 5.67, 11.01], [-5.59, 11.19, 12.89], [0.0, 5.59, 13.74], [0.0, 3.73, 15.04], [1.86, 5.59, 15.04], [-5.59, 11.19, 16.34], [0.0, 5.59, 17.18], [-5.36, 10.82, 19.03], [-0.12, 5.61, 19.97], [-0.05, 3.78, 21.41], [1.85, 5.5, 20.89], [1.9, 3.97, 22.4], [-0.79, 5.26, 24.19], [2.0, 7.63, 6.72], [-0.1, 9.2, 7.54], [-0.02, 7.44, 8.85], [1.84, 9.3, 8.85], [1.82, 7.4, 10.14], [0.05, 9.4, 11.01], [1.86, 7.46, 12.89], [0.0, 9.32, 13.74], [0.0, 7.46, 15.04], [-1.86, 1.86, 15.04], [1.86, 7.46, 16.34], [0.0, 9.32, 17.18], [2.04, 7.68, 19.05], [0.0, 9.27, 20.01], [-0.1, 7.39, 21.16], [-1.9, 1.93, 21.18], [1.89, 7.14, 23.77], [-0.81, 9.88, 24.34], [1.87, 6.89, 36.48], [-4.16, 13.51, 35.48], [1.94, 5.22, 34.38], [1.82, 6.86, 32.28], [1.95, 5.2, 30.17], [-4.15, 13.5, 29.12], [1.87, 6.9, 28.12], [1.97, 5.33, 26.01], [0.31, 9.38, 36.48], [1.75, 8.54, 35.48], [0.39, 7.71, 34.38], [0.26, 9.35, 32.28], [0.38, 7.71, 30.19], [1.76, 8.55, 29.15], [0.32, 9.37, 28.06], [0.42, 7.75, 26.03], [-1.24, 11.86, 36.48], [-3.54, 3.57, 35.48], [-1.16, 10.19, 34.38], [-1.29, 11.84, 32.28], [-1.17, 10.21, 30.15], [-3.54, 3.58, 29.08], [-1.24, 11.87, 27.95], [-1.07, 10.14, 26.06], [-6.52, 6.89, 36.48], [-5.09, 6.06, 35.48], [-2.72, 12.68, 34.38], [-6.57, 6.86, 32.28], [-2.72, 12.66, 30.16], [-5.08, 6.04, 29.11], [-6.51, 6.89, 28.06], [-2.69, 12.76, 26.02], [0.62, 4.41, 36.48], [-5.4, 11.03, 35.48], [0.7, 2.74, 34.38], [0.57, 4.38, 32.28], [0.71, 2.75, 30.16], [-5.4, 11.04, 29.07], [0.6, 4.43, 27.98], [0.74, 2.76, 26.0], [-0.93, 6.89, 36.48], [0.5, 6.06, 35.48], [-0.85, 5.22, 34.38], [-0.98, 6.86, 32.28], [-0.85, 5.21, 30.17], [0.5, 6.05, 29.12], [-0.93, 6.88, 28.04], [-0.83, 5.24, 25.96], [-2.48, 9.38, 36.48], [-1.05, 8.54, 35.48], [-2.41, 7.71, 34.38], [-2.53, 9.35, 32.28], [-2.41, 7.71, 30.18], [-1.05, 8.54, 29.11], [-2.49, 9.36, 28.02], [-2.41, 7.71, 26.06], [-4.04, 11.86, 36.48], [-2.6, 11.03, 35.48], [-3.96, 10.19, 34.38], [-4.09, 11.84, 32.28], [-3.96, 10.21, 30.15], [-2.6, 11.03, 29.06], [-4.04, 11.87, 27.97], [-3.9, 10.16, 25.98], [-0.62, 1.92, 36.48], [-6.64, 8.54, 35.48], [3.19, 7.71, 34.38], [-0.67, 1.89, 32.28], [3.2, 7.71, 30.2], [-6.63, 8.55, 29.12], [-0.61, 1.92, 28.06], [3.28, 7.77, 26.06], [-2.17, 4.41, 36.48], [-0.74, 3.57, 35.48], [-2.1, 2.74, 34.38], [-2.22, 4.38, 32.28], [-2.1, 2.75, 30.17], [-0.74, 3.59, 29.09], [-2.18, 4.42, 28.01], [-2.01, 2.71, 26.12], [-3.73, 6.89, 36.48], [-2.29, 6.06, 35.48], [-3.65, 5.22, 34.38], [-3.78, 6.86, 32.28], [-3.66, 5.21, 30.17], [-2.29, 6.05, 29.12], [-3.72, 6.88, 28.08], [-3.62, 5.25, 25.94], [-5.28, 9.38, 36.48], [-3.85, 8.54, 35.48], [-5.2, 7.71, 34.38], [-5.33, 9.35, 32.28], [-5.2, 7.71, 30.18], [-3.85, 8.55, 29.11], [-5.29, 9.38, 28.02], [-5.12, 7.74, 26.08]], "relaxed_positions_A": [[-1.73, 3.9, 6.72], [-3.83, 5.47, 7.54], [-0.02, 11.16, 8.85], [-1.88, 5.58, 8.85], [-1.91, 3.67, 10.14], [-3.68, 5.67, 11.01], [-1.86, 3.73, 12.89], [-3.73, 5.59, 13.74], [-3.73, 3.73, 15.04], [-1.86, 5.59, 15.04], [-1.86, 3.73, 16.34], [-3.73, 5.59, 17.18], [-2.12, 3.94, 19.09], [-3.74, 5.58, 19.93], [-0.06, 11.17, 21.3], [-1.97, 5.54, 21.42], [-1.94, 3.58, 22.54], [-3.61, 5.18, 24.24], [-1.73, 7.63, 6.72], [-3.83, 9.2, 7.54], [-3.74, 7.44, 8.85], [-1.88, 9.3, 8.85], [-1.91, 7.4, 10.14], [-3.68, 9.4, 11.01], [-1.86, 7.46, 12.89], [-3.73, 9.32, 13.74], [-3.73, 7.46, 15.04], [-1.86, 9.32, 15.04], [-1.86, 7.46, 16.34], [-3.73, 9.32, 17.18], [-2.12, 7.31, 19.11], [-3.82, 9.32, 19.9], [-3.75, 7.51, 21.45], [-1.85, 9.32, 21.37], [-1.82, 7.45, 22.52], [-3.82, 10.36, 24.28], [-1.73, 11.36, 6.72], [-3.83, 12.93, 7.54], [-3.74, 11.16, 8.85], [-1.88, 13.03, 8.85], [-1.91, 11.13, 10.14], [-3.68, 13.12, 11.01], [-1.86, 11.19, 12.89], [-3.73, 13.05, 13.74], [-3.73, 11.19, 15.04], [-1.86, 13.05, 15.04], [-1.86, 11.19, 16.34], [-3.73, 13.05, 17.18], [-1.74, 11.34, 19.11], [-3.72, 13.13, 19.87], [-3.68, 11.27, 21.2], [-5.6, 5.67, 21.34], [-1.9, 11.23, 22.48], [-2.63, 12.87, 24.32], [-5.46, 7.63, 6.72], [-0.1, 1.75, 7.54], [3.71, 7.44, 8.85], [-5.61, 9.3, 8.85], [-5.64, 7.4, 10.14], [0.05, 1.94, 11.01], [-5.59, 7.46, 12.89], [0.0, 1.86, 13.74], [0.0, 0.0, 15.04], [-5.59, 9.32, 15.04], [-5.59, 7.46, 16.34], [0.0, 1.86, 17.18], [-5.31, 7.62, 19.1], [-0.12, 1.83, 19.94], [-7.36, 7.51, 21.08], [-5.58, 9.44, 21.33], [-5.7, 7.56, 22.49], [0.74, 2.62, 24.3], [-5.46, 11.36, 6.72], [-0.1, 5.47, 7.54], [-0.02, 3.71, 8.85], [1.84, 5.58, 8.85], [1.82, 3.67, 10.14], [0.05, 5.67, 11.01], [-5.59, 11.19, 12.89], [0.0, 5.59, 13.74], [0.0, 3.73, 15.04], [1.86, 5.59, 15.04], [-5.59, 11.19, 16.34], [0.0, 5.59, 17.18], [-5.34, 10.87, 18.98], [-0.12, 5.61, 19.96], [-0.06, 3.79, 21.41], [1.84, 5.5, 20.85], [1.89, 3.99, 22.4], [-0.82, 5.27, 24.21], [2.0, 7.63, 6.72], [-0.1, 9.2, 7.54], [-0.02, 7.44, 8.85], [1.84, 9.3, 8.85], [1.82, 7.4, 10.14], [0.05, 9.4, 11.01], [1.86, 7.46, 12.89], [0.0, 9.32, 13.74], [0.0, 7.46, 15.04], [-1.86, 1.86, 15.04], [1.86, 7.46, 16.34], [0.0, 9.32, 17.18], [2.02, 7.69, 18.99], [-0.02, 9.28, 19.98], [-0.13, 7.4, 21.13], [-1.91, 1.94, 21.14], [1.91, 7.15, 23.78], [-0.88, 9.87, 24.37], [1.86, 6.87, 36.43], [-4.17, 13.5, 35.42], [1.93, 5.2, 34.33], [1.81, 6.84, 32.23], [1.95, 5.19, 30.16], [-4.15, 13.5, 29.11], [1.86, 6.89, 28.11], [1.98, 5.37, 26.07], [0.3, 9.36, 36.43], [1.74, 8.52, 35.42], [0.38, 7.69, 34.33], [0.25, 9.33, 32.23], [0.38, 7.7, 30.18], [1.76, 8.53, 29.15], [0.32, 9.35, 28.04], [0.5, 7.71, 26.1], [-1.25, 11.84, 36.43], [-3.55, 3.55, 35.42], [-1.18, 10.17, 34.33], [-1.3, 11.82, 32.23], [-1.17, 10.19, 30.14], [-3.54, 3.55, 29.08], [-1.25, 11.84, 27.95], [-1.04, 10.12, 26.1], [-6.53, 6.87, 36.43], [-5.1, 6.04, 35.42], [-2.73, 12.66, 34.33], [-6.58, 6.84, 32.23], [-2.72, 12.65, 30.14], [-5.09, 6.03, 29.1], [-6.52, 6.88, 28.03], [-2.7, 12.76, 26.06], [0.61, 4.39, 36.43], [-5.41, 11.01, 35.42], [0.69, 2.72, 34.33], [0.56, 4.36, 32.23], [0.71, 2.74, 30.16], [-5.4, 11.02, 29.07], [0.6, 4.4, 27.98], [0.73, 2.75, 26.05], [-0.94, 6.87, 36.43], [0.49, 6.04, 35.42], [-0.86, 5.2, 34.33], [-0.99, 6.84, 32.23], [-0.85, 5.21, 30.15], [0.5, 6.04, 29.11], [-0.95, 6.87, 28.0], [-0.8, 5.21, 25.97], [-2.49, 9.36, 36.43], [-1.06, 8.52, 35.42], [-2.42, 7.69, 34.33], [-2.55, 9.33, 32.23], [-2.4, 7.69, 30.17], [-1.05, 8.52, 29.1], [-2.5, 9.34, 28.01], [-2.44, 7.72, 26.06], [-4.05, 11.84, 36.43], [-2.61, 11.01, 35.42], [-3.97, 10.17, 34.33], [-4.1, 11.82, 32.23], [-3.96, 10.19, 30.14], [-2.6, 11.01, 29.06], [-4.05, 11.85, 27.97], [-3.89, 10.16, 26.02], [-0.63, 1.9, 36.43], [-6.65, 8.52, 35.42], [3.17, 7.69, 34.33], [-0.68, 1.87, 32.23], [3.21, 7.69, 30.19], [-6.63, 8.54, 29.11], [-0.62, 1.89, 28.06], [3.24, 7.74, 26.12], [-2.18, 4.39, 36.43], [-0.75, 3.55, 35.42], [-2.11, 2.72, 34.33], [-2.23, 4.36, 32.23], [-2.09, 2.74, 30.17], [-0.74, 3.56, 29.09], [-2.18, 4.39, 28.01], [-2.0, 2.7, 26.1], [-3.74, 6.87, 36.43], [-2.3, 6.04, 35.42], [-3.66, 5.2, 34.33], [-3.79, 6.84, 32.23], [-3.65, 5.19, 30.15], [-2.29, 6.04, 29.1], [-3.74, 6.86, 28.07], [-3.6, 5.24, 26.01], [-5.29, 9.36, 36.43], [-3.86, 8.52, 35.42], [-5.22, 7.69, 34.33], [-5.34, 9.33, 32.23], [-5.2, 7.69, 30.17], [-3.85, 8.53, 29.11], [-5.29, 9.36, 28.01], [-5.07, 7.74, 26.08]], "largest_force_eV_per_A": 0.079}, "notes_on_the_results": {"known_limit": "Against measurements of liquid metals on crystals with a gap, this method's works of separation did worse than predicting no change. They are those of ideal, clean faces, and can be many times the measured ones, above all on diamond, SiC and nitrides. ", "warnings": ["The joined cell has rearranged, moving an atom of F in BiOF by 1.5 Å, and another search could end elsewhere.", "The crystals have begun to react or mix, and the values include that. These atoms have lost at least half of their shortest bonds to their own crystal, and are bonded to the other: 1 F of BiOF (from Bi to Al) and 1 Bi of BiOF (from O to Al)."]}, "run_times": ["structure search with the learned potential PET-MAD and D3 (204 atoms): 788 s on 16 vCPUs (AMD EPYC).", "r²SCAN+rVV10 potentials and edges of a bulk crystal in our DFT code (6 atoms): 4 s on 16 vCPUs (AMD EPYC).", "HSE06 band edges of a bulk crystal in our DFT code (6 atoms): 6 s on 16 vCPUs (AMD EPYC).", "r²SCAN+rVV10 relaxation of a slab in our DFT code, 5 runs (96 to 204 atoms): 38 to 1,721 s each on 16 vCPUs (AMD EPYC, Intel Xeon).", "r²SCAN+rVV10 single point of a slab in our DFT code, 5 runs (96 to 204 atoms): 82 to 525 s each on 16 vCPUs (AMD EPYC, Intel Xeon)."]}